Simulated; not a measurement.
{"property": "nucleation of a metal on a surface: a small cluster, flat against heaped", "metal": "Ru", "atoms": 5, "substrate": "fluorinated α-Al₂O₃(0001), with 15.3 bridging F per nm²", "series": ["Ru clusters on fluorinated α-Al₂O₃(0001), with 15.3 bridging F per nm², by the number of atoms", "Clusters of 5 atoms on fluorinated α-Al₂O₃(0001), with 15.3 bridging F per nm², by the metal", "Clusters of 5 Ru atoms, by the substrate"], "slab": "The slab was cut from the bulk crystal, with 4 Al–O₃–Al layers, of which the lowest is held. Each outer Al and its three O were replaced by three F. Its back has the same ending, which is held too. Its cell has 126 atoms.", "method": "Plane-wave PAW DFT, with a dipole correction, a 2×2 k-mesh and 0.03 eV of Gaussian smearing, from which the energies are extrapolated to none. r²SCAN+rVV10 (cutoff 570 eV) chose the structures. PBEsol (510 eV) and rev-vdW-DF2 (510 eV) relaxed those again wherever they give a value, with no wider search. All are on r²SCAN+rVV10's lattice. In the DFT code each final energy had a search for lower electronic states with collinear spins, which doesn't try every magnetic order. There is no spin–orbit, zero-point or thermal term, and no vibrations were calculated. The free atom is in each method's lowest state, which needn't be the real atom's.", "search": "The learned potentials PET-MAD-S v1.6.0 and PET-OMat-S v1.0.0 (with D3) and a third one relaxed 486 random, grown and altered starts, and any that split or came within 4.3 Å of its periodic image was dropped. r²SCAN+rVV10 at 450 eV on a 1×1 k-mesh shifted off Γ began to relax 16 of their low structures, and went on with 4, of which 1 had the full settings. A potential also chose some of the relaxations' steps, but every structure here ends on DFT's own forces (at most 0.06 eV/Å, or 0.08 in the other relaxed methods).", "definitions": "A cluster is heaped if an atom sits on top of others, or stands over 1.2 Å above one and clearly further from the slab, so an upright one counts. Any other is called flat, and can be tilted, puckered or even three-dimensional. Either may be a saddle. One under which a bond of the slab has parted counts apart, as reacted. Reactions, alloying and defects weren't searched for. But for their difference, the energies are of the lower of flat and heaped, and a positive binding is a gain.", "known_errors": "This method missed our own marks against measurements. In r²SCAN+rVV10, dimers' binding on metals had a median error of 47% (0.09 eV; always guessing the measured median gives 34%), too strong in 6 of 14, with the right sign in 10 of 11 changes over 0.1 eV. Lone atoms' binding, nearly all on metals, had a median error of 26% (0.53 eV; always guessing the measured median gives 15%), too strong in 21 of 26, with the right sign in 48 of 62 changes over 0.1 eV. Whether the flat cluster of six is the lower gave the observed wetting in 50 of 59 pairs, and wrongly said 'wets' in 9 and 'does not wet' in 0, while guessing that metals alone are wetted gets 50. No nitride, silica or passivated face was among these. A search of twice the effort from another seed, on 25 random pairs of this sort, ended over 0.1 eV lower for 8 of 129 structures and as much higher for 1 (by at most 1.2 eV, or 11% of that one's binding against free atoms). It found 6 forms that the first hadn't, and missed 3. With a denser mesh (and a metal one layer thicker) or a wider sheet, the binding per atom of 12 clusters of four against free atoms moved by at most 0.09 eV (2%). Heaped less flat moved by at most 0.11 eV (10% of its mean size), but for one case whose new search missed the lowest heap, by 2.0 eV.", "energies_eV": {"binding per atom, against lone adatoms": {"r²SCAN+rVV10": 2.85, "PBEsol": 4.0, "rev-vdW-DF2": 3.52}, "binding of the last atom, against a lone adatom": {"r²SCAN+rVV10": 4.02, "PBEsol": 5.43, "rev-vdW-DF2": 4.77}, "energy per atom over the bulk metal": {"r²SCAN+rVV10": 3.65, "PBEsol": 3.75, "rev-vdW-DF2": 3.51}, "binding per atom, against free atoms": {"r²SCAN+rVV10": 3.03, "PBEsol": 4.02, "rev-vdW-DF2": 3.64}, "binding against two clusters, of 3 and 2 atoms": {"r²SCAN+rVV10": 4.91, "PBEsol": 6.5, "rev-vdW-DF2": 5.77}}, "agreement_on_the_sign": {"binding per atom, against lone adatoms": "all 3 methods agree"}, "forms_not_found": {"flat": "Of the flat structures that r²SCAN+rVV10 followed, 5 became heaped."}, "structures_in_r²SCAN+rVV10": {"surface_cell_ang": [[12.58, 0.0], [-6.29, 10.89]], "heaped": {"shape": "three-dimensional", "raised_atoms": 4, "distances_between_neighbours_ang": [2.24, 2.25, 2.25, 2.25, 2.45, 2.46, 2.47, 2.48, 3.18, 3.18], "each_atom's_nearest_in_the_slab_ang": ["F 3.91", "F 4.15", "F 3.75", "F 3.95", "F 2.60, F 2.61, F 2.62"], "heights_over_the_clean_slab's_highest_atom_but_H_ang": [3.78, 3.86, 3.73, 3.82, 1.92], "largest_move_of_a_slab_atom_but_H_ang": 0.04, "bader_charge_e": 0.07, "atoms'_Hirshfeld_moments_muB": [-0.1, -0.2, 0.2, 0.1, -0.1], "moment_of_the_cell_muB": 0.0, "highest_filled_and_lowest_empty_level_on_the_mesh_from_the_vacuum_eV": [-3.77, -2.96], "binding_within_the_cluster_lifted_off_and_frozen_eV": 14.4, "binding_of_that_frozen_cluster_to_the_slab_eV": 0.72, "distance_to_its_periodic_image_ang": 9.4, "atoms_from_its_middle_ang": ["Ru -1.00 1.24 0.36", "Ru 1.23 0.97 0.44", "Ru -1.26 -0.99 0.31", "Ru 0.96 -1.26 0.39", "Ru 0.07 0.04 -1.50"], "nearest_slab_atoms_ang": ["F -0.22 1.76 -3.43", "F 1.70 -0.60 -3.43", "F -1.30 -1.07 -3.44"]}}, "lone_adatom": {"binding_against_the_free_atom_eV": {"r²SCAN+rVV10": 0.17, "PBEsol": 0.02, "rev-vdW-DF2": 0.13}, "in_r²SCAN+rVV10": {"each_atom's_nearest_in_the_slab_ang": ["F 3.20"], "heights_over_the_clean_slab's_highest_atom_but_H_ang": [2.69], "largest_move_of_a_slab_atom_but_H_ang": 0.0, "bader_charge_e": 0.06, "atoms'_Hirshfeld_moments_muB": [3.9], "moment_of_the_cell_muB": 4.0, "highest_filled_and_lowest_empty_level_on_the_mesh_from_the_vacuum_eV": [-4.31, -2.7]}}, "free_atom's_unpaired_electrons": {"r²SCAN+rVV10": 4.0, "PBEsol": 4.0, "rev-vdW-DF2": 4.0, "HSE06+D3(BJ)": 4.0}, "bulk_metal_cohesive_energy_eV": {"r²SCAN+rVV10": 6.67, "PBEsol": 7.77, "rev-vdW-DF2": 7.16}, "clean_slab_in_r²SCAN+rVV10": {"band_edges_from_the_vacuum_on_a_3x3_mesh_through_Gamma_eV": [-9.32, -1.61]}, "other_runs": "Those of the lone adatom, the clean slab and the other references are in this pair's record of two atoms, and each smaller cluster's in its own.", "run_times": ["relaxations with a learned potential, and not DFT, 4 runs (131 atoms): 2 to 37 s each on one shared H100.", "search for a cluster's structures on the learned potential PET-MAD-S v1.6.0 (131 atoms): 1,184 s on 8 vCPUs (AMD EPYC).", "search for a cluster's structures on the learned potential PET-OMat-S v1.0.0 (131 atoms): 1,088 s on 8 vCPUs (AMD EPYC).", "r²SCAN+rVV10 points of a first look at a cluster (first steps chosen on PET-MAD-S v1.6.0, corrected to them), in the DFT code, 7 runs (131 atoms): 615 to 1,031 s each on 8 vCPUs (AMD EPYC 9755, Intel Xeon).", "r²SCAN+rVV10 points of a first look at a cluster (first steps chosen on PET-OMat-S v1.0.0, corrected to them), in the DFT code, 4 runs (131 atoms): 740 to 1,352 s each on 8 vCPUs (AMD EPYC 9755).", "r²SCAN+rVV10 points of a first look at a cluster, in the DFT code, 5 runs (131 atoms): 466 to 1,239 s each on 8 vCPUs (AMD EPYC 9755, Intel Xeon).", "r²SCAN+rVV10 points that relax a cluster (first steps chosen on PET-MAD-S v1.6.0, corrected to them), in the DFT code (131 atoms): 1,150 s on 8 vCPUs (AMD EPYC 9755).", "r²SCAN+rVV10 points that relax a cluster, in the DFT code, 2 runs (131 atoms): 428 to 504 s each on 8 vCPUs (AMD EPYC 9755).", "r²SCAN+rVV10 points that relax a cluster (first steps chosen on PET-OMat-S v1.0.0, corrected to them), in the DFT code (131 atoms): 307 s on 8 vCPUs (AMD EPYC 9755).", "r²SCAN+rVV10 points that relax a cluster, with the search for lower states (first steps chosen on PET-MAD-S v1.6.0, corrected to them), in the DFT code (131 atoms): 2,931 s on 16 vCPUs (AMD EPYC).", "PBEsol points that relax a cluster, with the search for lower states (first steps chosen on PET-MAD-S v1.6.0, corrected to them), in the DFT code (131 atoms): 2,539 s on 16 vCPUs (Intel Xeon Platinum 8488C).", "rev-vdW-DF2 points that relax a cluster, with the search for lower states (first steps chosen on PET-MAD-S v1.6.0, corrected to them), in the DFT code (131 atoms): 1,631 s on 16 vCPUs (Intel Xeon).", "r²SCAN+rVV10 single points of a cluster lifted off its slab, with the search for lower states, in the DFT code (5 atoms): 619 s on 8 vCPUs (Intel Xeon)."]}